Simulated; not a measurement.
{"series": "Adsorption of the methylchlorosilanes on bare CoSi₂(111), ending in a Si–Co–Si trilayer", "what_changes": "the number of Cl", "about": "These values are gathered from the members' own records, and the series may have further members that aren't given here. A pair of members is compared in the methods that have both. The methods disagree on it if two put it in opposite orders, each by more than any stated margin, and it's otherwise too close to tell if one is within that margin. Signs are counted likewise. A percentage is null where the mean size is within the margin. Agreement between methods doesn't show that they're right.", "quantities": [{"quantity": "adsorption energy, in eV", "methods_and_checks": ["Plane-wave PAW DFT, with one adsorbate in a periodic slab's cell. A learned potential proposed the poses, r²SCAN+rVV10 relaxed the best, and the other functionals took its lowest structure, which they relaxed again on metals and left as it was elsewhere, so another form may be lower in them. Each value is for the lowest structure found in which the adsorbate stays whole, counted from the clean slab and the free adsorbate, and is negative for binding. A member that reacted in every start, or in effect in its lowest structure, is missing. Reactions weren't searched for and no barrier was calculated, so a member with no remark on a lower product may be only metastable too. Members can also differ in their cell, as each one's coverage shows, and unlike surfaces in their slab's thickness and in how fully they're ended."], "members": [{"member": "SiMe4", "note": "0.9 per nm²; no bond to the surface; its class is unchecked against measurements", "r²SCAN+rVV10": -0.38, "rev-vdW-DF2": -0.37, "vdW-DF2": -0.36}, {"member": "SiMe3Cl", "note": "0.9 per nm²; no bond to the surface; its class is unchecked against measurements", "r²SCAN+rVV10": -0.42, "rev-vdW-DF2": -0.4, "vdW-DF2": -0.39}, {"member": "SiMe2Cl2", "note": "0.9 per nm²; no bond to the surface; the search also met a lower product of a reaction, at -1.22 eV in r²SCAN+rVV10; its class is unchecked against measurements", "r²SCAN+rVV10": -0.42, "rev-vdW-DF2": -0.4, "vdW-DF2": -0.39}, {"member": "SiMeCl3", "note": "0.9 per nm²; no bond to the surface; the search also met a lower product of a reaction, at -1.40 eV in r²SCAN+rVV10; its class is unchecked against measurements", "r²SCAN+rVV10": -0.42, "rev-vdW-DF2": -0.4, "vdW-DF2": -0.39}, {"member": "SiCl4", "note": "0.9 per nm²; no bond to the surface; the search also met a lower product of a reaction, at -1.46 eV in r²SCAN+rVV10; its class is unchecked against measurements", "r²SCAN+rVV10": -0.41, "rev-vdW-DF2": -0.38, "vdW-DF2": -0.38}], "agreement": {"margin": 0.05, "all methods": {"on_each_member's_sign": {"agree": 5, "disagree": 0}, "on_each_pair's_order": {"agree": 0, "disagree": 0, "too_close_to_tell": 10}}, "rev-vdW-DF2 against r²SCAN+rVV10": {"on_each_member's_sign": {"agree": 5, "disagree": 0}, "on_each_pair's_order": {"agree": 0, "disagree": 0, "too_close_to_tell": 10}, "mean_difference": 0.02, "mean_absolute_difference_as_percent_of_the_mean_size": 4.9, "mean_absolute_difference_in_changes_between_members_as_percent_of_their_mean_size": null}, "vdW-DF2 against r²SCAN+rVV10": {"on_each_member's_sign": {"agree": 5, "disagree": 0}, "on_each_pair's_order": {"agree": 0, "disagree": 0, "too_close_to_tell": 10}, "mean_difference": 0.028, "mean_absolute_difference_as_percent_of_the_mean_size": 6.8, "mean_absolute_difference_in_changes_between_members_as_percent_of_their_mean_size": null}}}]}